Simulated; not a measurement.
{"material": "P-4m2 Ga₂AsP(112) [zincblende (110)] on F-43m DyNiSb(110)", "family": "junctions of semiconductors and insulators", "design": {"substrate": "DyNiSb", "film": "Ga2AsP", "fit": 1}, "method": "One abrupt interface between two stoichiometric slabs in vacuum, at 0 K, with the film strained to the substrate. Indices are on the axes of each space group's standard setting. Each crystal was relaxed beforehand in r²SCAN+rVV10 in VASP. The learned potential PET-MAD ranked its faces and endings, and with D3 chose the arrangement, and but for magnetic metals and some other magnets set the film's thinning and inner displacements and each slab's far face, which DFT holds as they are. r²SCAN+rVV10 in our DFT code (PAW, 480 eV, dipole correction) relaxed up to 6 Å on each side of the interface, and the same atoms of each slab alone, for up to three pairs of endings. The values are those of the pair with the highest work of separation less the cost of its two cuts, which is the potential's less what the bare slabs gain in DFT. Band edges are those of the unstrained bulk crystals in HSE06, plus any spin–orbit shift from r²SCAN in VASP, lined up by the atoms' potentials in each slab's middle, and followed to the interface along any field there.", "check_against_measurements": {"summary": "The valence offsets were compared with published measurements on 103 pairs, whatever face was measured, and the conduction offsets on 40, many of them derived from measured gaps. They were 0.91 and 0.93 eV off (root mean square). Half of the valence offsets were within 0.38 eV, but 19 missed by over 1 eV, and the worst by 3.9 eV. Sorted afterwards, those with a face that is said to be made neutral by a partly filled plane, or with a warning of a field, did no better than predicting no change, and those with a gap of over 6 eV were about 1.2 eV off. The work and the dipole are unchecked. About a fifth of the library was added after this comparison: most of its magnets, ordered alloys and semimetals, every crystal of over 24 atoms, and those with Pr, Nd or a noble gas.", "properties": {"valence offset": {"bar": "missed, with a mean error in a change of 0.92 eV, against a bar of 0.35 and 1.76 for predicting no change", "least_change_taken_as_resolved": "0.95 eV"}, "conduction offset": {"bar": "missed, with a mean error in a change of 0.70 eV, against a bar of 0.35 and 1.42 for predicting no change", "least_change_taken_as_resolved": "0.95 eV"}}}, "known_limit": "Where our DFT code holds a lanthanide's 4f shell in the core, it uses pslibrary's PAW files with an added f projector. That projector was set by agreement with VASP, so a repeat in VASP isn't wholly independent.", "warnings": ["The 4f electrons of Dy are held in the core, as for a trivalent atom, by pslibrary's PAW files with an added f projector that was set by agreement with VASP.", "Ga₂AsP is a small ordered cell, which stands for a crystal whose mixed atoms are usually disordered. Its gap and band edges may differ from a random one's by a few tenths of an eV.", "Nothing tests how far the two crystals would react in time, or whether this interface could be grown. Other faces, endings or oxygen contents can give very different values."], "caution": "Some of these results are doubtful; see the notes after them.", "substrate": {"formula": "DyNiSb", "space_group": "F-43m", "lattice_lengths_A": [6.294, 6.294, 6.294], "face": "(110)", "cells_in_the_ending": 1, "outer_planes_before_relaxing": "DyNiSb, DyNiSb at 2.2 Å", "on_the_relaxed_bare_face": "each element's outermost atom lies at a depth of 0.0 Å for Sb, 0.1 Å for Dy and 0.3 Å for Ni", "hse06_gap_eV": 0.43, "r2scan_rvv10_gap_without_spin_orbit_coupling_eV": 0.41, "spin_orbit_coupling_included": true, "bare_ionisation_energy_eV": 3.86, "bare_electron_affinity_eV": 3.43}, "film": {"formula": "Ga2AsP", "space_group": "P-4m2", "lattice_lengths_A": [3.912, 3.912, 5.561], "face": "(112)", "cells_in_the_ending": 1, "outer_planes_before_relaxing": "Ga₂AsP, Ga₂AsP at 2.0 Å", "on_the_relaxed_bare_face": "each element's outermost atom lies at a depth of 0.0 Å for As, 0.1 Å for P and 0.7 Å for Ga", "note": "The lattice lengths are the unstrained crystal's, and the bare levels the strained film's.", "hse06_gap_eV": 1.76, "r2scan_rvv10_gap_without_spin_orbit_coupling_eV": 1.45, "spin_orbit_coupling_included": true, "bare_ionisation_energy_eV": 5.35, "bare_electron_affinity_eV": 3.59}, "fit": "2 cells of Ga₂AsP(112) on 3 of DyNiSb(110), with [11-1] along [1-1-2], in 84.0 Å² and 186 atoms; the film is strained by −1.5% and −1.7% in the plane and +1.0% along its normal", "values": {"valence_offset_eV": -0.4, "conduction_offset_eV": 0.93, "work_of_separation_J_per_m2": 1.43, "shortest_distance_across_A": 2.26, "interface_dipole_eV": 1.08, "alignment": "straddling (type I), with the lower conduction edge in DyNiSb and the higher valence edge in DyNiSb"}, "standard_errors": {}, "definitions": {"valence_offset_eV": "The film's valence edge less the substrate's.", "conduction_offset_eV": "The film's conduction edge less the substrate's.", "work_of_separation_J_per_m2": "The energy to part the interface into two relaxed slabs, with the film still strained.", "shortest_distance_across_A": "The shortest distance between an atom of the substrate and one of the film.", "interface_dipole_eV": "How far joining raises the film's levels against the substrate's, from where a common vacuum level puts them."}, "search": ["the learned potential PET-MAD, with D3's dispersion, relaxed 32 placings, and has a work of separation of 1.41 J/m² for this one", "DyNiSb ends, before relaxing and in one cell of its face, in DyNiSb, DyNiSb at 2.2 Å", "Ga₂AsP ends, before relaxing and in one cell of its face, in Ga₂AsP, Ga₂AsP at 2.0 Å", "Ga₂AsP's indices are on its ordered cell's axes, and its (112) is the (110) face of its parent zincblende", "the potential has no spin, and was given Y in place of Dy"], "other_endings": [], "bonding": "shortest distance across 2.26 Å (P–Ni, the film's atom first); contacts within 1.17 times their covalent radii and 0.7 Å of both atoms' shortest: P–Ni 2.4 per nm² at 2.26–2.44 Å, Ga–Ni 2.4 per nm² at 2.39–2.43 Å, As–Ni 1.2 per nm² at 2.53 Å, Ga–Sb 2.4 per nm² at 2.74–2.85 Å, Ga–Dy 4.8 per nm² at 2.81–3.38 Å, As–Sb 1.2 per nm² at 2.82 Å, As–Dy 2.4 per nm² at 2.83–2.89 Å", "structure": {"cell_A": [[4.45, 6.294, 0.0], [-8.901, 6.294, 0.0], [0.0, 0.0, 57.6]], "symbols": "Dy Ni Sb Dy Ni Sb Dy Ni Sb Dy Ni Sb Dy Ni Sb Dy Ni Sb Dy Ni Sb Dy Ni Sb Dy Ni Sb Dy Ni Sb Dy Ni Sb Dy Ni Sb Dy Ni Sb Dy Ni Sb Dy Ni Sb Dy Ni Sb Dy Ni Sb Dy Ni Sb Dy Ni Sb Dy Ni Sb Dy Ni Sb Dy Ni Sb Dy Ni Sb Dy Ni Sb Dy Ni Sb Dy Ni Sb Dy Ni Sb Dy Ni Sb Dy Ni Sb Dy Ni Sb Ga As P Ga Ga As P Ga Ga As P Ga Ga As P Ga Ga As P Ga Ga As P Ga Ga As P Ga Ga As P Ga Ga As P Ga Ga As P Ga Ga As P Ga Ga As P Ga Ga As P Ga Ga As P Ga Ga As P Ga Ga As P Ga Ga As P Ga Ga As P Ga Ga As P Ga Ga As P Ga Ga As P Ga Ga As P Ga Ga As P Ga Ga As P Ga", "substrate_atoms": 90, "positions_from_the_learned_potential_A": [[-2.23, 9.49, 6.59], [-4.45, 7.8, 6.78], [-2.23, 6.36, 6.53], [-4.45, 6.29, 8.84], [-2.23, 10.99, 8.84], [-4.45, 3.16, 8.82], [-2.23, 9.44, 11.07], [-0.0, 7.87, 11.07], [-2.23, 6.29, 11.07], [-4.45, 6.29, 13.3], [-6.68, 4.72, 13.3], [-4.45, 9.44, 13.3], [-2.23, 9.44, 15.52], [-4.45, 7.87, 15.52], [-2.23, 6.29, 15.52], [-4.45, 6.29, 17.75], [-6.68, 4.72, 17.75], [-4.45, 9.44, 17.75], [-2.23, 9.44, 19.97], [-4.45, 7.87, 19.97], [-2.23, 6.29, 19.97], [-4.45, 6.3, 22.2], [-6.67, 4.74, 22.17], [-4.49, 9.43, 22.23], [-2.22, 9.43, 24.33], [-4.47, 7.83, 24.48], [-2.28, 6.28, 24.48], [-4.43, 6.38, 26.93], [-6.58, 4.76, 26.54], [-4.28, 9.44, 26.54], [2.22, 3.19, 6.59], [-0.0, 1.51, 6.78], [-6.68, 6.36, 6.53], [-4.45, 12.58, 8.84], [2.22, 4.7, 8.84], [-4.45, 9.45, 8.82], [2.23, 3.15, 11.07], [-4.45, 7.87, 11.07], [-6.68, 6.29, 11.07], [0.0, 0.0, 13.3], [2.23, 4.72, 13.3], [-0.0, 3.15, 13.3], [2.23, 3.15, 15.52], [-0.0, 1.57, 15.52], [-6.68, 6.29, 15.52], [0.0, 0.0, 17.75], [2.23, 4.72, 17.75], [-0.0, 3.15, 17.75], [2.23, 3.15, 19.97], [-0.0, 1.57, 19.97], [-6.68, 6.29, 19.97], [-8.87, 6.3, 22.2], [2.22, 4.71, 22.21], [0.04, 3.15, 22.22], [2.22, 3.23, 24.6], [0.04, 1.59, 24.44], [-6.64, 6.32, 24.47], [4.35, 6.2, 26.64], [2.15, 3.98, 27.73], [-0.12, 3.05, 26.7], [-2.23, 3.19, 6.59], [-0.0, 7.8, 6.78], [2.23, 6.36, 6.53], [0.0, 6.29, 8.84], [-2.23, 4.7, 8.84], [-0.0, 3.16, 8.82], [-2.23, 3.15, 11.07], [-0.0, 1.57, 11.07], [2.23, 6.29, 11.07], [-0.0, 6.29, 13.3], [-2.23, 4.72, 13.3], [-4.45, 3.15, 13.3], [-2.23, 3.15, 15.52], [0.0, 7.87, 15.52], [2.23, 6.29, 15.52], [-0.0, 6.29, 17.75], [-2.23, 4.72, 17.75], [-4.45, 3.15, 17.75], [-2.23, 3.15, 19.97], [0.0, 7.87, 19.97], [2.23, 6.29, 19.97], [-0.02, 6.29, 22.2], [-2.23, 4.72, 22.19], [-4.44, 3.15, 22.17], [-2.21, 3.16, 24.38], [-0.01, 7.88, 24.44], [2.23, 6.35, 24.34], [0.04, 6.22, 26.6], [-2.31, 4.71, 26.65], [-4.5, 3.27, 26.54], [0.9, 2.83, 50.38], [1.1, 5.11, 51.07], [-1.13, 1.88, 50.95], [3.21, 5.95, 50.34], [-2.09, 2.56, 48.9], [-6.52, 8.12, 48.79], [-4.31, 11.25, 48.75], [0.21, 5.76, 48.86], [3.47, 5.73, 46.82], [-0.99, 1.84, 46.83], [1.25, 4.97, 46.84], [1.29, 2.62, 46.77], [0.15, 5.71, 44.88], [-4.3, 11.26, 44.84], [-6.52, 8.11, 44.84], [-2.04, 2.62, 44.8], [1.27, 2.57, 42.9], [1.26, 4.97, 42.86], [-0.95, 1.82, 42.86], [3.52, 5.77, 42.82], [-2.06, 2.58, 40.92], [-6.52, 8.13, 40.88], [-4.28, 11.27, 40.88], [0.19, 5.78, 40.84], [3.51, 5.74, 38.94], [-0.95, 1.84, 38.9], [1.29, 4.99, 38.9], [1.31, 2.64, 38.86], [0.18, 5.74, 36.96], [-4.28, 11.29, 36.92], [-6.5, 8.14, 36.92], [-2.02, 2.65, 36.88], [1.3, 2.6, 34.98], [1.29, 5.01, 34.94], [-0.93, 1.86, 34.94], [3.55, 5.81, 34.9], [-2.06, 2.64, 33.01], [-6.42, 8.09, 33.02], [-4.19, 11.29, 33.02], [0.06, 5.86, 33.03], [3.42, 5.82, 31.28], [-0.94, 1.9, 31.03], [1.28, 4.93, 31.32], [1.37, 2.57, 31.07], [0.69, 5.29, 29.15], [-4.88, 11.28, 29.16], [-6.68, 8.22, 28.99], [-1.82, 2.84, 28.94], [-3.55, 5.98, 50.38], [-3.35, 8.25, 51.07], [-5.58, 5.03, 50.95], [-1.24, 9.1, 50.34], [-6.54, 5.71, 48.9], [-2.07, 4.97, 48.79], [0.14, 8.1, 48.75], [-4.24, 8.9, 48.86], [-0.98, 8.88, 46.82], [-5.44, 4.99, 46.83], [-3.2, 8.12, 46.84], [-3.16, 5.77, 46.77], [-4.3, 8.86, 44.88], [0.15, 8.11, 44.84], [-2.07, 4.96, 44.84], [-6.5, 5.77, 44.8], [-3.18, 5.72, 42.9], [-3.19, 8.12, 42.86], [-5.4, 4.97, 42.86], [-0.93, 8.92, 42.82], [-6.51, 5.73, 40.92], [-2.07, 4.98, 40.88], [0.17, 8.13, 40.88], [-4.26, 8.93, 40.84], [-0.94, 8.88, 38.94], [-5.4, 4.99, 38.9], [-3.16, 8.13, 38.9], [-3.14, 5.79, 38.86], [-4.27, 8.89, 36.96], [0.17, 8.14, 36.92], [-2.05, 4.99, 36.92], [-6.47, 5.8, 36.88], [-3.16, 5.75, 34.98], [-3.16, 8.15, 34.94], [-5.38, 5.0, 34.94], [-0.9, 8.95, 34.9], [-6.4, 5.7, 32.93], [-2.17, 5.03, 32.89], [0.16, 8.19, 32.91], [-4.18, 8.94, 32.9], [-0.84, 8.91, 30.85], [-5.45, 5.04, 30.73], [-3.07, 8.16, 30.93], [-3.12, 5.83, 30.75], [-4.48, 8.9, 29.22], [0.45, 8.04, 28.84], [-1.84, 5.19, 28.81], [-6.84, 5.71, 28.71]], "relaxed_positions_A": [[-2.23, 9.49, 6.59], [-4.45, 7.8, 6.78], [-2.23, 6.36, 6.53], [-4.45, 6.29, 8.84], [-2.23, 10.99, 8.84], [-4.45, 3.16, 8.82], [-2.23, 9.44, 11.07], [0.0, 7.87, 11.07], [-2.23, 6.29, 11.07], [-4.45, 6.29, 13.3], [-6.68, 4.72, 13.3], [-4.45, 9.44, 13.3], [-2.23, 9.44, 15.52], [-4.45, 7.87, 15.52], [-2.23, 6.29, 15.52], [-4.45, 6.29, 17.75], [-6.68, 4.72, 17.75], [-4.45, 9.44, 17.75], [-2.23, 9.44, 19.97], [-4.45, 7.87, 19.97], [-2.23, 6.29, 19.97], [-4.46, 6.3, 22.19], [-6.67, 4.74, 22.16], [-4.49, 9.44, 22.21], [-2.21, 9.44, 24.3], [-4.46, 7.86, 24.45], [-2.28, 6.3, 24.44], [-4.46, 6.39, 26.86], [-6.61, 4.76, 26.51], [-4.27, 9.44, 26.51], [2.22, 3.19, 6.59], [-0.0, 1.51, 6.78], [-6.68, 6.36, 6.53], [-4.45, 12.58, 8.84], [2.22, 4.7, 8.84], [-4.45, 9.45, 8.82], [2.23, 3.15, 11.07], [-4.45, 7.87, 11.07], [-6.68, 6.29, 11.07], [0.0, 0.0, 13.3], [2.23, 4.72, 13.3], [0.0, 3.15, 13.3], [2.23, 3.15, 15.52], [0.0, 1.57, 15.52], [-6.68, 6.29, 15.52], [0.0, 0.0, 17.75], [2.23, 4.72, 17.75], [0.0, 3.15, 17.75], [2.23, 3.15, 19.97], [0.0, 1.57, 19.97], [-6.68, 6.29, 19.97], [-8.88, 6.31, 22.2], [2.23, 4.71, 22.2], [0.04, 3.16, 22.21], [2.22, 3.23, 24.57], [0.05, 1.61, 24.44], [-6.65, 6.33, 24.45], [4.39, 6.21, 26.65], [2.11, 3.98, 27.71], [-0.15, 3.07, 26.67], [-2.23, 3.19, 6.59], [-0.0, 7.8, 6.78], [2.23, 6.36, 6.53], [0.0, 6.29, 8.84], [-2.23, 4.7, 8.84], [-0.0, 3.16, 8.82], [-2.23, 3.15, 11.07], [0.0, 1.57, 11.07], [2.23, 6.29, 11.07], [0.0, 6.29, 13.3], [-2.23, 4.72, 13.3], [-4.45, 3.15, 13.3], [-2.23, 3.15, 15.52], [0.0, 7.87, 15.52], [2.23, 6.29, 15.52], [0.0, 6.29, 17.75], [-2.23, 4.72, 17.75], [-4.45, 3.15, 17.75], [-2.23, 3.15, 19.97], [0.0, 7.87, 19.97], [2.23, 6.29, 19.97], [-0.01, 6.3, 22.2], [-2.22, 4.74, 22.18], [-4.44, 3.16, 22.16], [-2.22, 3.17, 24.36], [-0.01, 7.91, 24.43], [2.23, 6.36, 24.34], [0.03, 6.22, 26.57], [-2.33, 4.78, 26.58], [-4.49, 3.28, 26.51], [0.89, 2.79, 50.39], [1.1, 5.06, 51.08], [-1.13, 1.84, 50.96], [3.21, 5.91, 50.35], [-2.1, 2.52, 48.91], [-6.52, 8.08, 48.8], [-4.31, 11.21, 48.76], [0.21, 5.71, 48.87], [3.46, 5.69, 46.83], [-0.99, 1.8, 46.84], [1.24, 4.93, 46.85], [1.29, 2.58, 46.78], [0.15, 5.67, 44.89], [-4.31, 11.22, 44.85], [-6.52, 8.07, 44.85], [-2.05, 2.58, 44.81], [1.27, 2.53, 42.91], [1.26, 4.93, 42.87], [-0.95, 1.78, 42.87], [3.52, 5.73, 42.83], [-2.06, 2.54, 40.93], [-6.52, 8.09, 40.89], [-4.28, 11.23, 40.89], [0.19, 5.74, 40.85], [3.51, 5.69, 38.95], [-0.95, 1.8, 38.91], [1.28, 4.94, 38.91], [1.31, 2.6, 38.87], [0.17, 5.7, 36.97], [-4.28, 11.25, 36.93], [-6.5, 8.1, 36.93], [-2.02, 2.61, 36.89], [1.29, 2.56, 34.99], [1.28, 4.96, 34.95], [-0.93, 1.81, 34.95], [3.54, 5.76, 34.91], [-2.07, 2.6, 33.03], [-6.42, 8.05, 33.02], [-4.2, 11.24, 33.02], [0.05, 5.81, 33.04], [3.4, 5.75, 31.27], [-0.93, 1.84, 31.05], [1.26, 4.88, 31.31], [1.38, 2.52, 31.05], [0.63, 5.27, 29.15], [-4.92, 11.22, 29.13], [-6.68, 8.17, 28.95], [-1.81, 2.77, 28.97], [-3.56, 5.93, 50.39], [-3.35, 8.21, 51.08], [-5.58, 4.98, 50.96], [-1.24, 9.06, 50.35], [-6.55, 5.67, 48.91], [-2.07, 4.93, 48.8], [0.14, 8.06, 48.76], [-4.24, 8.86, 48.87], [-0.99, 8.84, 46.83], [-5.44, 4.95, 46.84], [-3.21, 8.07, 46.85], [-3.16, 5.72, 46.78], [-4.3, 8.82, 44.89], [0.14, 8.07, 44.85], [-2.07, 4.92, 44.85], [-6.5, 5.72, 44.81], [-3.18, 5.68, 42.91], [-3.19, 8.08, 42.87], [-5.4, 4.93, 42.87], [-0.93, 8.88, 42.83], [-6.51, 5.68, 40.93], [-2.07, 4.94, 40.89], [0.17, 8.08, 40.89], [-4.26, 8.89, 40.85], [-0.94, 8.84, 38.95], [-5.4, 4.95, 38.91], [-3.17, 8.09, 38.91], [-3.14, 5.75, 38.87], [-4.28, 8.85, 36.97], [0.17, 8.1, 36.93], [-2.05, 4.95, 36.93], [-6.47, 5.75, 36.89], [-3.16, 5.71, 34.99], [-3.17, 8.11, 34.95], [-5.38, 4.96, 34.95], [-0.91, 8.91, 34.91], [-6.4, 5.65, 32.93], [-2.19, 4.99, 32.89], [0.16, 8.15, 32.92], [-4.18, 8.9, 32.9], [-0.83, 8.86, 30.85], [-5.46, 4.99, 30.73], [-3.07, 8.12, 30.92], [-3.12, 5.79, 30.73], [-4.45, 8.85, 29.18], [0.43, 8.01, 28.81], [-1.87, 5.12, 28.77], [-6.83, 5.68, 28.7]], "largest_force_eV_per_A": 0.019}, "notes_on_the_results": {"warnings": ["The joined cell has rearranged, moving an atom of Ni in DyNiSb by 1.3 Å, and another search could end elsewhere."]}, "run_times": ["structure search with the learned potential PET-MAD and D3 (186 atoms): 329 s on 16 vCPUs (AMD EPYC).", "r²SCAN+rVV10 potentials and edges of a bulk crystal in our DFT code, 2 runs (3 to 4 atoms): 6 to 7 s each on 16 vCPUs (AMD EPYC, Intel Xeon).", "HSE06 band edges of a bulk crystal in our DFT code (3 atoms): 20 s on 16 vCPUs (AMD EPYC).", "HSE06 band edges of a bulk crystal in our DFT code (4 atoms): 6 s on 16 vCPUs (AMD EPYC).", "r²SCAN+rVV10 relaxation of a slab in our DFT code, 3 runs (90 to 186 atoms): 79 to 1,531 s each on 16 vCPUs (AMD EPYC, Intel Xeon).", "r²SCAN+rVV10 single point of a slab in our DFT code, 3 runs (90 to 186 atoms): 124 to 527 s each on 16 vCPUs (AMD EPYC, Intel Xeon)."]}